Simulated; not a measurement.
{"formula": "RaGdCl5", "space_group": "C2/c", "property": "effective masses", "method": {"name": "r²SCAN+rVV10 without spin–orbit coupling or phonons, as the bare bands' conductivity masses, averaged over each edge's carriers at 300 K", "program": "The DFT code and BoltzTraP2 26.3.1", "known_error": "We have no test on magnets or on bands as narrow as its electrons', whose masses depend strongly on the functional, and whose real carriers often hop as small polarons."}, "notes": ["A carrier's mass is the harmonic mean over directions.", "The distance to the next band is the least at one k-point, among the states within 0.1 eV of the edge.", "A density-of-states mass is that of one band with both spins which would hold as many carriers.", "Spin–orbit coupling on its heavy atoms can change the masses markedly.", "The moments are held in their order, which a real crystal may have lost at 300 K. Another order, even of nearly the same energy, can halve or double a heavy mass.", "Values are capped at 50 mₑ. A heavier mass is only rough, and the interpolation's noise can make it far too light.", "Coordinates of k are in the reciprocal axes of the conventional cell.", "The remaining notes are on the crystal's structure and ground state.", "Nearly all the compounds of Ra from which the hull is built are copies of like elements' compounds, so a missing competing phase is likelier than usual.", "The gap of a halide in r²SCAN+rVV10 is typically 25 to 35% too narrow, by our tests.", "With spin–orbit coupling a gap in r²SCAN+rVV10 is usually too narrow, so it needn't be nearer the real one than the gap without.", "r²SCAN+rVV10 can choose the wrong magnetic order, or give one to a crystal that really has none."], "caution": "Some of these results are doubtful; see the notes after them.", "structure": {"cell": {"a": 5.588, "b": 19.354, "c": 6.863, "beta": 92.55}, "sites": [["Ra", "4e", 0, 0.1707, 0.25], ["Gd", "4e", 0, 0.4233, 0.25], ["Cl", "4e", 0, 0.8721, 0.25], ["Cl", "8f", 0.0086, 0.3132, 0.998], ["Cl", "8f", 0.2443, 0.47, 0.5931]], "relaxed_in": "r²SCAN+rVV10", "starting_structure": "a guess, made by putting other elements into another crystal's structure, with its cell estimated from like compounds, by learned potentials and a fit to DFT's volumes"}, "values": {"electron_mass_mₑ": "over 50", "electron_masses_by_direction_mₑ": {"at 10° from a": "over 50", "at 10° from the normal to the ab plane": "over 50", "along b": "over 50"}, "electron_density_of_states_mass_mₑ": 37, "effective_density_of_conduction_states_at_300_K_per_cm3": 5.6e+21, "conduction_bottom_at": "zone-boundary point k = (0.5, 0.5, 0)", "distance_to_the_next_conduction_band_of_its_spin_eV": 0.0, "distance_to_the_conduction_bottom_of_the_other_spin_eV": 0.93, "hole_mass_mₑ": 1.5, "hole_masses_by_direction_mₑ": {"at 14° from a": 0.82, "at 14° from the normal to the ab plane": 1.9, "along b": 5.0}, "hole_density_of_states_mass_mₑ": 1.1, "effective_density_of_valence_states_at_300_K_per_cm3": 2.9e+19, "valence_top_at": "Γ", "distance_to_the_next_valence_band_of_its_spin_eV": 0.28, "distance_to_the_valence_top_of_the_other_spin_eV": 0.05}, "ground_state": {"method": "r²SCAN+rVV10", "program": "dft", "energy_above_hull_meV_per_atom": 0, "magnetic_order": "ferromagnetic", "kind_of_order_is_decided_in_this_method": false}, "notes_on_the_results": {"notes": ["Electrons, whose edge lies at the zone-boundary point k = (0.5, 0.5, 0): 180 mₑ at 10° from a, 340 at 10° from the normal to the ab plane and 3200 along b, with a harmonic mean of 340. Their density-of-states mass, that of one band with both spins which would hold as many carriers as all their valleys do, is 36.7 mₑ. At the edge's own wavevector, the next band of its spin lies 0.01 eV higher. Among the states within 0.1 eV of the edge, that vertical distance falls to zero. The other spin's edge lies about 0.93 eV higher.", "HSE06 puts the conduction bottom at Γ, so the electrons' masses may differ from these.", "The conduction bottom is probably gadolinium's empty 4f level, as it chiefly was in 161 of the 162 similar crystals with such heavy electrons whose edges we analysed. The electrons' masses then depend strongly on where that level falls, and in one repeat a second code's was nearly three times as heavy.", "A check of the slopes at some points suggests that the interpolation makes the electrons about 11% too heavy.", "The remaining notes are on the crystal's structure and ground state.", "The magnetic order is undecided, since the lowest states are too close to rank with confidence."]}, "run_times": {"this_property": ["r²SCAN+rVV10 single point with band energies, 5 runs (14 atoms, 144 k-points, spin-polarised): from 51 s (bands at 56 k-points) to 3.3 min (bands at 320 k-points) on 16 vCPUs, summing to 12 min.", "BoltzTraP2, band interpolation and Boltzmann transport (14 atoms, 20 bands, 405 irreducible k-points): 8 s on 4 vCPUs (AMD EPYC).", "Together these used 3.3 vCPU-hours."]}}